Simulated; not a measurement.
{"reaction": "WOF4 + HCl → WOClF3 + HF", "what": "Protolysis in the gas: the Cl of HCl takes the place of F on W, and that leaves with its H.", "about": "One reaction of two uncharged molecules in the gas. The first is a precursor for atomic layer or chemical vapour deposition, a fragment of one or the product of its earlier exchanges, and the other a co-reactant, etchant, by-product or radical that it may meet. Such reactions run where doses overlap, and are only analogues of those on a surface. The reaction was listed by rule, so the same pair may react faster in another way, and its molecules may never have been made. Each is taken as a monomer, though some, such as BH3 and many of Al's, dimerise. Formulas show which atoms are joined, and no multiple bonds.", "method": {"program": "PySCF 2.15.1, in Gaussian basis sets with density fitting. Elements beyond Kr have scalar-relativistic core potentials, and lighter ones no relativity.", "search": "The learned potential OrbMol-v2 searched each molecule's shapes, conformers and spins. It sought the path from random guesses with the bonds half made, and by drawing the free molecules together, and followed each saddle down on both sides. Isomers of one complex are taken to interconvert freely.", "structures": "The lowest few forms of each molecule and the lowest path's saddles were relaxed in ωB97X-D3(BJ), in def2-TZVP with def2-SVP on C and H. So were that path's intermediates, and the reactants' complex and the deepest one where the potential binds them by over 34 kJ/mol, in one whole spin. That functional also gave the harmonic vibrations (by finite differences), the dipoles, the Mayer bond orders and the Hirshfeld charges, whose free atoms are spherical, spin-restricted Hartree–Fock ones.", "energies": "Single points on those structures in def2-TZVPD, with no counterpoise correction. ωB97M-V is the main method, and each molecule has the spin that is lowest in it. Open shells are unrestricted, and so is a singlet saddle, pair's complex or molecule with a partly filled d shell, where ωB97X-D3(BJ) finds that lower. Those states were tested for stability only in that functional, from which the others start. The d⁰ molecules of Cr, Ru and Os were tested too, unless a doubt says otherwise, but are taken as open shells only where all four functionals prefer that by 8 kJ/mol or more, since exact exchange favours it. Other singlet molecules are restricted and untested. r²SCAN has no exact exchange, and usually puts barriers too low. Spin–orbit coupling is left out, but for the levels of free O, OH and halogen atoms, which are from separate first-order PBE0 runs in our DFT code.", "CCSD(T)": "On restricted Hartree–Fock orbitals with a frozen core, in def2-TZVPP, plus MP2's change on going to def2-QZVPP. It isn't extrapolated to a complete basis. Transition metals' outer s and p shells, and the d shells of Ga to Br and In to I, are correlated in these valence bases with no counterpoise correction, which overbinds their saddles and complexes (by up to 26 kJ/mol, or 39%, in a few tests in MP2).", "thermal_terms": "Ideal gases at 1 bar, of rigid rotors with unscaled harmonic vibrations, each in one conformer. The entropy of modes under about 100 cm⁻¹ is damped by Grimme's formula. All the methods share these terms.", "rates": "Transition-state theory from the free reactants over each saddle, with Eckart's tunnelling. That is in series with their meeting, as hard spheres 5 Å across, and with the products' parting, by detailed balance with such a meeting (or for a single product, with its falling apart at kT/h). They're forward rates, in the limit of high pressure, with any complex in a steady state. An error of 10 kJ/mol changes one eightfold at 300 °C. The shared entropies' error can be tenfold too, and isn't in the spread."}, "known_errors": ["Against measurements on small molecules, ωB97M-V missed three of our five marks. Its reaction enthalpies are off by 7 kJ/mol on average (8%) in 27 cases with no transition metal, which passed, and by 20 (24%) in 14 with one, which missed. Its 16 rates of abstraction are off threefold on average, which passed. Its 12 other rates are off twentyfold, and their changes between like cases by 106%, which missed. The worst are its only two of transition metals: Ti(NMe2)4 with NH3 is ten million times too slow, for no known reason, and Fe(CO)4 with H2, which changes spin, 20,000 times too fast. Its 20 activation energies are off by 7 kJ/mol (42%), which missed. In that order CCSD(T), which lacks that Ti case, is off by 6%, 16%, elevenfold, eightfold and 21%. Four more cases have no calculated rate. Nearly all the rates are of silanes and germanes, and none is of Mo, W, Ru, Rh or Ir, nor of an exchange between centres, a silylation, an addition to an oxo or a transfer of O.", "In 47 random cases with a rate, most of them small, a separate search from other random starts gave one over ten times higher in 1 (2%), by 300,000 times, and over ten times lower in 2.", "DFT refines only the potential's lowest saddle for a stage, unless that fails. "], "molecules": {"WOF4": {"spin": "singlet", "reacting_bonds": ["W–F 1.85 Å, order 1.02"], "charges_e": ["W +1.01"], "dipole_D": 0.39, "symmetry_number": 4}, "HCl": {"spin": "singlet", "reacting_bonds": ["H–Cl 1.28 Å, order 0.99"], "dipole_D": 1.26, "symmetry_number": 1}, "WOClF3": {"spin": "singlet", "reacting_bonds": ["W–Cl 2.27 Å, order 1.13"], "charges_e": ["W +0.92"], "dipole_D": 0.6, "symmetry_number": 1}, "HF": {"spin": "singlet", "reacting_bonds": ["H–F 0.93 Å, order 0.97"], "dipole_D": 1.9, "symmetry_number": 1}}, "reaction_enthalpy_at_298_K_kJ_mol": {"ωB97M-V": 29.2, "PW6B95-D3(BJ)": 22.8, "PBE0-D3(BJ)": 20.8, "r²SCAN-D4": 28.9, "CCSD(T)": 24.0, "range": "8.4 kJ/mol, 33% of their mean size", "signs": "agree"}, "of_which_zero_point_kJ_mol": 3.9, "reaction_entropy_at_298_K_J_mol_K": 9.3, "ωB97M-V_reaction_free_energy_at_1_bar_kJ_mol": {"100 °C": 25.8, "200 °C": 24.9, "300 °C": 23.9, "400 °C": 23.0}, "paths": [{"whole_spin": "singlet", "tries": 192, "path": "The lowest found. A lower one may exist.", "stages": [{"saddle_between": "the reactants' complex and the products' complex, by descents in DFT", "imaginary_mode_cm-1": "319i", "enthalpy_over_the_free_reactants_at_298_K_kJ_mol": {"ωB97M-V": 46.1, "PW6B95-D3(BJ)": 47.6, "PBE0-D3(BJ)": 41.5, "r²SCAN-D4": 35.9, "CCSD(T)": 45.3, "range": "11.7 kJ/mol, 27% of their mean size", "signs": "agree"}, "of_which_zero_point_kJ_mol": 3.6, "entropy_at_298_K_J_mol_K": -143.2, "parting": ["W–F 2.11 Å, order 0.48", "H–Cl 1.63 Å, order 0.42"], "forming": ["W–Cl 2.59 Å, order 0.55", "H–F 1.10 Å, order 0.53"], "charge_on_the_first_reactants_atoms_e": 0.03, "structure_Å": "W 0.00 0.00 0.00; F 1.59 -0.58 0.69; F -1.52 1.00 -1.07; F 0.18 -0.99 -1.55; F -0.09 1.45 1.14; O -1.14 -0.96 0.75; Cl 0.89 1.84 -1.58; H -0.73 1.61 -1.53"}], "lowest_complexes_found": [{"what": "the products' complex", "enthalpy_over_the_free_reactants_at_298_K_kJ_mol": {"ωB97M-V": -7.2, "PW6B95-D3(BJ)": -8.8, "PBE0-D3(BJ)": -9.0, "r²SCAN-D4": -8.1, "range": "1.8 kJ/mol, 22% of their mean size", "signs": "agree"}, "entropy_at_298_K_J_mol_K": -116.8, "parting": ["W–F 2.50 Å, order 0.17", "H–Cl 2.60 Å, order 0.03"], "forming": ["W–Cl 2.31 Å, order 1.02", "H–F 0.94 Å, order 0.92"], "charge_on_the_first_reactants_atoms_e": -0.08}]}], "rates": {"°C": [100, 200, 300, 400], "log10_rate_constant_cm3_per_molecule_and_s": {"ωB97M-V": [-20.3, -18.8, -17.8, -17.0], "PW6B95-D3(BJ)": [-20.5, -19.0, -17.9, -17.1], "PBE0-D3(BJ)": [-19.7, -18.3, -17.3, -16.7], "r²SCAN-D4": [-18.9, -17.7, -16.8, -16.2], "CCSD(T)": [-20.2, -18.7, -17.7, -17.0], "range": [1.6, 1.3, 1.1, 0.9]}, "ωB97M-V_log10_chance_per_collision": [-10.9, -9.4, -8.4, -7.7], "ωB97M-V_limited_at_300_°C_by": "a saddle", "ωB97M-V_tunnelling_factor_at_the_highest_saddle": [1.1, 1.0, 1.0, 1.0]}, "run_times": ["search over shapes, conformers and spins, with the learned potential OrbMol-v2, 4 runs (2 to 6 atoms): 10 to 18 s each on 4 vCPUs (AMD EPYC).", "ωB97X-D3(BJ) relaxations and vibrations, and single points in four functionals, in PySCF, 2 runs (6 atoms): 185 to 248 s each on 8 vCPUs (AMD EPYC).", "ωB97X-D3(BJ) relaxations and vibrations, and single points in four functionals, in PySCF, 2 runs (2 atoms): 8 to 10 s each on 4 vCPUs (AMD EPYC).", "search for a reaction's path, with the learned potential OrbMol-v2, 2 runs (8 atoms): 184 to 314 s each on 16 vCPUs (AMD EPYC, Intel Xeon).", "ωB97X-D3(BJ) saddle search and vibrations, and single points in four functionals, in PySCF (8 atoms): 906 s on 8 vCPUs (AMD EPYC).", "ωB97X-D3(BJ) relaxation of a complex, its vibrations, and single points in four functionals, in PySCF (8 atoms): 638 s on 8 vCPUs (Intel Xeon).", "CCSD(T) in a triple-zeta basis, and MP2 in that and a quadruple-zeta one, in PySCF (8 atoms): 785 s on 16 vCPUs (AMD EPYC).", "CCSD(T) in a triple-zeta basis, and MP2 in that and a quadruple-zeta one, in PySCF, 2 runs (6 atoms): 486 to 803 s each on 8 vCPUs (AMD EPYC, Intel Xeon).", "CCSD(T) in a triple-zeta basis, and MP2 in that and a quadruple-zeta one, in PySCF, 2 runs (2 atoms): 4 s each on 4 vCPUs (AMD EPYC)."]}